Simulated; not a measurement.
{"material": "R-3c AlF₃(11-20) on P4mm BaTiO₃(110)", "family": "junctions of semiconductors and insulators", "design": {"substrate": "BaTiO3", "film": "AlF3", "fit": 1}, "method": "One abrupt interface between two stoichiometric slabs in vacuum, at 0 K, with the film strained to the substrate. Indices are on the axes of each space group's standard setting. Each crystal was relaxed beforehand in r²SCAN+rVV10 in VASP. The learned potential PET-MAD ranked its faces and endings, and with D3 chose the arrangement, and but for magnetic metals and some other magnets set the film's thinning and inner displacements and each slab's far face, which DFT holds as they are. r²SCAN+rVV10 in our DFT code (PAW, 480 eV, dipole correction) relaxed up to 6 Å on each side of the interface, and the same atoms of each slab alone, for up to three pairs of endings. The values are those of the pair with the highest work of separation less the cost of its two cuts, which is the potential's less what the bare slabs gain in DFT. Band edges are those of the unstrained bulk crystals in HSE06, plus any spin–orbit shift from r²SCAN in VASP, lined up by the atoms' potentials in each slab's middle, and followed to the interface along any field there.", "check_against_measurements": {"summary": "The valence offsets were compared with published measurements on 103 pairs, whatever face was measured, and the conduction offsets on 40, many of them derived from measured gaps. They were 0.91 and 0.93 eV off (root mean square). Half of the valence offsets were within 0.38 eV, but 19 missed by over 1 eV, and the worst by 3.9 eV. Sorted afterwards, those with a face that is said to be made neutral by a partly filled plane, or with a warning of a field, did no better than predicting no change, and those with a gap of over 6 eV were about 1.2 eV off. The work and the dipole are unchecked. About a fifth of the library was added after this comparison: most of its magnets, ordered alloys and semimetals, every crystal of over 24 atoms, and those with Pr, Nd or a noble gas.", "properties": {"valence offset": {"bar": "missed, with a mean error in a change of 0.92 eV, against a bar of 0.35 and 1.76 for predicting no change", "least_change_taken_as_resolved": "0.95 eV"}, "conduction offset": {"bar": "missed, with a mean error in a change of 0.70 eV, against a bar of 0.35 and 1.42 for predicting no change", "least_change_taken_as_resolved": "0.95 eV"}}}, "known_limit": "Our DFT code often warns that a k-mesh, which is shifted off Γ, lacks the crystal's symmetry. For 107 bulk crystals with that warning, the HSE06 gaps were within 0.1 eV of VASP's. Its effect on the slabs is untested.", "warnings": ["Nothing tests how far the two crystals would react in time, or whether this interface could be grown. Other faces, endings or oxygen contents can give very different values."], "caution": "Some of these results are doubtful; see the notes after them.", "substrate": {"formula": "BaTiO3", "space_group": "P4mm", "lattice_lengths_A": [3.976, 3.976, 4.038], "face": "(110)", "cells_in_the_ending": 1, "outer_planes_before_relaxing": "O, BaTiO at 1.4 Å, O₂ at 2.8 Å (the cut goes through a plane of O₂, and leaves it partly filled, with O)", "on_the_relaxed_bare_face": "each element's outermost atom lies at a depth of 0.0 Å for O, 1.0 Å for Ba and 1.2 Å for Ti", "hse06_gap_eV": 3.28, "r2scan_rvv10_gap_without_spin_orbit_coupling_eV": 2.21, "spin_orbit_coupling_included": true, "bare_ionisation_energy_eV": 6.91, "bare_electron_affinity_eV": 3.62}, "film": {"formula": "AlF3", "space_group": "R-3c", "lattice_lengths_A": [4.795, 4.795, 12.48], "face": "(11-20)", "cells_in_the_ending": 1, "outer_planes_before_relaxing": "F₂, F at 0.5 Å, Al₂ at 1.0 Å, F at 1.4 Å", "on_the_relaxed_bare_face": "each element's outermost atom lies at a depth of 0.0 Å for F and 1.4 Å for Al", "note": "The lattice lengths are the unstrained crystal's, and the bare levels the strained film's.", "hse06_gap_eV": 10.75, "r2scan_rvv10_gap_without_spin_orbit_coupling_eV": 9.22, "spin_orbit_coupling_included": false, "bare_ionisation_energy_eV": 13.88, "bare_electron_affinity_eV": 3.14}, "fit": "2 cells of AlF₃(11-20) on 3 of BaTiO₃(110), with [2-201] along [1-11], in 68.1 Å² and 233 atoms; the film is strained by +1.6% and −2.9% in the plane and +1.3% along its normal", "values": {"valence_offset_eV": -3.68, "conduction_offset_eV": 3.78, "work_of_separation_J_per_m2": 1.45, "shortest_distance_across_A": 1.82, "interface_dipole_eV": 3.29, "alignment": "straddling (type I), with the lower conduction edge in BaTiO₃ and the higher valence edge in BaTiO₃"}, "standard_errors": {}, "definitions": {"valence_offset_eV": "The film's valence edge less the substrate's.", "conduction_offset_eV": "The film's conduction edge less the substrate's.", "work_of_separation_J_per_m2": "The energy to part the interface into two relaxed slabs, with the film still strained.", "shortest_distance_across_A": "The shortest distance between an atom of the substrate and one of the film.", "interface_dipole_eV": "How far joining raises the film's levels against the substrate's, from where a common vacuum level puts them."}, "search": ["the learned potential PET-MAD, with D3's dispersion, relaxed 32 placings, and has a work of separation of 1.47 J/m² for this one", "BaTiO₃ ends, before relaxing and in one cell of its face, in O, BaTiO at 1.4 Å, O₂ at 2.8 Å (the cut goes through a plane of O₂, and leaves it partly filled, with O)", "AlF₃ ends, before relaxing and in one cell of its face, in F₂, F at 0.5 Å, Al₂ at 1.0 Å, F at 1.4 Å"], "other_endings": [], "bonding": "shortest distance across 1.82 Å (Al–O, the film's atom first); contacts within 1.17 times their covalent radii and 0.7 Å of both atoms' shortest: Al–O 2.9 per nm² at 1.82–1.85 Å, F–Ti 2.9 per nm² at 2.30–2.31 Å, F–Ba 7.3 per nm² at 2.45–3.00 Å", "structure": {"cell_A": [[4.038, 5.623, 0.0], [-8.076, 5.623, 0.0], [0.0, 0.0, 53.76]], "symbols": "O Ba Ti O O O Ba Ti O O O Ba Ti O O O Ba Ti O O O Ba Ti O O O Ba Ti O O O Ba Ti O O O Ba Ti O O O Ba Ti O O O Ba Ti O O O Ba Ti O O O Ba Ti O O O Ba Ti O O O Ba Ti O O O Ba Ti O O O Ba Ti O O O Ba Ti O O O Ba Ti O O O Ba Ti O O O Ba Ti O O O Ba Ti O O F F F Al Al F F F F F F Al Al F F F F F F Al Al F F F F F F Al Al F F F F F F Al Al F F F F F F Al Al F F F F F F Al Al F F F F F F Al Al F F F F F F Al Al F F F F F F Al Al F F F F F F Al Al F F F F F F Al Al F F F F F F Al Al F F F F F F Al Al F F F F F F Al Al F F F F F F Al Al F F F", "substrate_atoms": 105, "positions_from_the_learned_potential_A": [[-2.06, 7.02, 7.0], [-4.04, 5.62, 8.02], [-1.98, 8.22, 8.27], [-4.11, 2.93, 8.19], [-6.12, 4.35, 9.51], [-2.05, 7.08, 9.67], [-4.02, 8.41, 11.02], [-1.93, 5.54, 10.98], [-0.09, 5.61, 10.98], [-2.06, 7.03, 12.4], [-2.06, 9.84, 12.4], [-4.03, 5.62, 13.81], [-1.95, 8.43, 13.81], [-0.08, 8.43, 13.81], [-2.06, 9.84, 15.22], [-2.06, 7.03, 15.22], [-4.03, 8.43, 16.62], [-1.95, 5.62, 16.62], [-0.08, 5.62, 16.62], [-2.06, 7.03, 18.03], [-2.06, 9.84, 18.03], [-4.03, 5.62, 19.43], [-1.95, 8.43, 19.43], [-0.08, 8.43, 19.43], [-2.06, 9.84, 20.84], [-2.06, 7.04, 20.86], [-4.02, 8.43, 22.24], [-1.95, 5.6, 22.23], [-0.11, 5.66, 22.28], [-2.06, 7.06, 23.7], [-6.11, 4.32, 23.69], [-4.08, 5.65, 25.07], [-1.99, 8.29, 25.06], [-0.14, 8.48, 25.02], [-2.18, 7.11, 26.49], [-6.1, 7.02, 7.0], [-4.04, 11.24, 8.02], [-6.02, 8.22, 8.27], [-4.11, 8.55, 8.19], [1.96, 4.35, 9.51], [-6.09, 7.08, 9.67], [0.02, 2.79, 11.02], [-5.97, 5.54, 10.98], [-4.13, 5.61, 10.98], [-6.1, 7.03, 12.4], [1.97, 4.22, 12.4], [-8.06, 5.62, 13.81], [-5.99, 8.43, 13.81], [-4.12, 8.43, 13.81], [1.97, 4.22, 15.22], [-6.1, 7.03, 15.22], [0.01, 2.81, 16.62], [-5.99, 5.62, 16.62], [-4.12, 5.62, 16.62], [-6.1, 7.03, 18.03], [1.97, 4.22, 18.03], [-8.06, 5.62, 19.43], [-5.99, 8.43, 19.43], [-4.12, 8.43, 19.43], [1.97, 4.25, 20.84], [-6.1, 7.07, 20.79], [0.04, 2.81, 22.21], [-6.0, 5.6, 22.29], [-4.12, 5.64, 22.25], [-6.11, 7.09, 23.54], [1.94, 4.38, 23.65], [-4.01, 11.16, 25.2], [-6.0, 8.28, 25.06], [-4.1, 8.51, 24.91], [-6.09, 7.02, 26.17], [1.97, 7.02, 7.0], [-0.0, 5.62, 8.02], [-1.98, 2.59, 8.27], [-0.07, 2.93, 8.19], [-2.08, 4.35, 9.51], [-2.05, 1.46, 9.67], [0.02, 8.41, 11.02], [2.1, 5.54, 10.98], [3.95, 5.61, 10.98], [1.97, 7.03, 12.4], [-2.06, 4.22, 12.4], [0.01, 5.62, 13.81], [-1.95, 2.81, 13.81], [-0.08, 2.81, 13.81], [-2.06, 4.22, 15.22], [1.97, 7.03, 15.22], [-4.03, 2.81, 16.62], [2.09, 5.62, 16.62], [3.95, 5.62, 16.62], [1.97, 7.03, 18.03], [-2.06, 4.22, 18.03], [0.01, 5.62, 19.43], [-1.95, 2.81, 19.43], [-0.08, 2.81, 19.43], [-2.06, 4.25, 20.89], [-2.08, 1.47, 20.82], [-4.04, 2.83, 22.24], [2.11, 5.55, 22.25], [3.96, 5.65, 22.22], [-2.06, 1.44, 23.66], [-2.08, 4.33, 23.79], [0.04, 5.71, 25.13], [-1.89, 2.72, 24.92], [-0.07, 2.92, 24.94], [-2.06, 1.82, 26.51], [-7.08, 5.16, 46.76], [2.33, 3.92, 46.45], [-6.1, 7.18, 45.65], [-5.2, 8.65, 45.17], [-7.14, 5.76, 45.23], [-4.07, 9.96, 44.63], [-0.15, 1.24, 44.36], [-4.08, 7.52, 44.34], [1.9, 3.25, 43.73], [-6.11, 5.47, 43.83], [-2.1, 8.59, 43.26], [-5.13, 4.37, 42.83], [-3.15, 7.22, 42.81], [-4.16, 5.8, 42.36], [-4.16, 8.33, 41.85], [-0.08, 0.47, 41.85], [-6.16, 4.68, 41.37], [1.89, 4.1, 41.34], [-6.16, 7.21, 40.85], [-5.15, 8.61, 40.38], [-7.17, 5.8, 40.38], [-4.14, 10.02, 39.9], [-0.1, 1.29, 39.39], [-4.15, 7.49, 39.39], [1.91, 3.28, 38.93], [-6.15, 5.51, 38.93], [-2.12, 8.61, 38.42], [-5.15, 4.39, 37.95], [-3.13, 7.2, 37.95], [-4.14, 5.8, 37.47], [-4.13, 8.32, 36.97], [-0.11, 0.47, 36.96], [-6.16, 4.69, 36.5], [1.92, 4.1, 36.5], [-6.16, 7.21, 35.99], [-5.15, 8.61, 35.52], [-7.17, 5.8, 35.52], [-4.14, 10.02, 35.04], [-0.1, 1.29, 34.54], [-4.15, 7.49, 34.54], [1.91, 3.28, 34.07], [-6.15, 5.51, 34.07], [-2.12, 8.61, 33.56], [-5.15, 4.39, 33.09], [-3.13, 7.2, 33.09], [-4.14, 5.8, 32.6], [-4.12, 8.35, 32.15], [-0.12, 0.44, 32.15], [-6.17, 4.71, 31.61], [1.93, 4.07, 31.62], [-6.16, 7.19, 31.17], [-5.07, 8.54, 30.69], [-7.26, 5.85, 30.67], [-4.15, 10.01, 30.17], [-0.26, 1.35, 29.77], [-4.01, 7.43, 29.76], [1.98, 3.11, 29.23], [-6.23, 5.64, 29.21], [-1.92, 8.6, 28.78], [-1.22, 1.58, 28.11], [1.06, 4.2, 28.34], [-0.16, 3.09, 27.76], [-4.11, 8.54, 27.55], [-0.13, 0.35, 27.59], [-3.04, 2.35, 46.76], [-1.71, 6.73, 46.45], [-2.07, 4.37, 45.65], [-1.16, 5.84, 45.17], [-3.1, 2.95, 45.23], [-0.03, 7.15, 44.63], [-4.19, 4.06, 44.36], [-0.04, 4.7, 44.34], [-2.14, 6.06, 43.73], [-2.07, 2.66, 43.83], [1.93, 5.78, 43.26], [-1.1, 1.56, 42.83], [0.89, 4.4, 42.81], [-0.12, 2.99, 42.36], [-0.12, 5.52, 41.85], [-4.11, 3.28, 41.85], [-2.12, 1.87, 41.37], [-2.15, 6.92, 41.34], [-2.12, 4.39, 40.85], [-1.11, 5.8, 40.38], [-3.13, 2.99, 40.38], [-0.1, 7.2, 39.9], [-4.13, 4.1, 39.39], [-0.11, 4.68, 39.39], [-2.12, 6.09, 38.93], [-2.11, 2.69, 38.93], [1.92, 5.8, 38.42], [-1.11, 1.58, 37.95], [0.91, 4.39, 37.95], [-0.1, 2.99, 37.47], [-0.1, 5.5, 36.97], [-4.15, 3.28, 36.96], [-2.12, 1.87, 36.5], [-2.11, 6.91, 36.5], [-2.12, 4.39, 35.99], [-1.11, 5.8, 35.52], [-3.13, 2.99, 35.52], [-0.1, 7.2, 35.04], [-4.13, 4.1, 34.54], [-0.11, 4.68, 34.54], [-2.12, 6.09, 34.07], [-2.11, 2.69, 34.07], [1.92, 5.8, 33.56], [-1.11, 1.58, 33.09], [0.91, 4.39, 33.09], [-0.1, 2.98, 32.6], [-0.09, 5.49, 32.06], [-4.15, 3.3, 32.07], [-2.12, 1.89, 31.63], [-2.12, 6.9, 31.62], [-2.11, 4.4, 31.07], [-1.11, 5.81, 30.61], [-3.12, 2.99, 30.64], [-0.09, 7.21, 30.18], [-4.1, 4.15, 29.63], [-0.09, 4.64, 29.63], [-2.03, 6.11, 29.08], [-2.21, 2.7, 29.11], [1.64, 5.83, 28.58], [-5.26, 4.52, 28.35], [-3.05, 7.32, 28.11], [-4.09, 5.73, 27.76], [1.69, 4.26, 26.67], [-5.8, 4.27, 26.69]], "relaxed_positions_A": [[-2.06, 7.02, 7.0], [-4.04, 5.62, 8.02], [-1.98, 8.22, 8.27], [-4.11, 2.93, 8.19], [-6.12, 4.35, 9.51], [-2.05, 7.08, 9.67], [-4.02, 8.41, 11.02], [-1.93, 5.54, 10.98], [-0.09, 5.61, 10.98], [-2.06, 7.03, 12.4], [-2.06, 9.84, 12.4], [-4.03, 5.62, 13.81], [-1.95, 8.43, 13.81], [-0.08, 8.43, 13.81], [-2.06, 9.84, 15.22], [-2.06, 7.03, 15.22], [-4.03, 8.43, 16.62], [-1.95, 5.62, 16.62], [-0.08, 5.62, 16.62], [-2.06, 7.03, 18.03], [-2.06, 9.84, 18.03], [-4.03, 5.62, 19.43], [-1.95, 8.43, 19.43], [-0.08, 8.43, 19.43], [-2.06, 9.84, 20.85], [-2.06, 7.04, 20.87], [-4.03, 8.44, 22.24], [-1.95, 5.6, 22.23], [-0.11, 5.66, 22.28], [-2.06, 7.07, 23.69], [-6.11, 4.32, 23.7], [-4.08, 5.66, 25.07], [-1.99, 8.3, 25.05], [-0.14, 8.48, 25.01], [-2.17, 7.11, 26.49], [-6.1, 7.02, 7.0], [-4.04, 11.24, 8.02], [-6.02, 8.22, 8.27], [-4.11, 8.55, 8.19], [1.96, 4.35, 9.51], [-6.09, 7.08, 9.67], [0.02, 2.79, 11.02], [-5.97, 5.54, 10.98], [-4.13, 5.61, 10.98], [-6.1, 7.03, 12.4], [1.97, 4.22, 12.4], [-8.06, 5.62, 13.81], [-5.99, 8.43, 13.81], [-4.12, 8.43, 13.81], [1.97, 4.22, 15.22], [-6.1, 7.03, 15.22], [0.01, 2.81, 16.62], [-5.99, 5.62, 16.62], [-4.12, 5.62, 16.62], [-6.1, 7.03, 18.03], [1.97, 4.22, 18.03], [-8.06, 5.62, 19.43], [-5.99, 8.43, 19.43], [-4.12, 8.43, 19.43], [1.97, 4.25, 20.84], [-6.1, 7.06, 20.8], [0.03, 2.81, 22.22], [-5.99, 5.6, 22.28], [-4.12, 5.64, 22.25], [-6.11, 7.09, 23.54], [1.94, 4.38, 23.65], [-4.02, 11.19, 25.18], [-6.0, 8.28, 25.05], [-4.1, 8.52, 24.91], [-6.09, 7.03, 26.18], [1.97, 7.02, 7.0], [-0.0, 5.62, 8.02], [-1.98, 2.59, 8.27], [-0.07, 2.93, 8.19], [-2.08, 4.35, 9.51], [-2.05, 1.46, 9.67], [0.02, 8.41, 11.02], [2.1, 5.54, 10.98], [3.95, 5.61, 10.98], [1.97, 7.03, 12.4], [-2.06, 4.22, 12.4], [0.01, 5.62, 13.81], [-1.95, 2.81, 13.81], [-0.08, 2.81, 13.81], [-2.06, 4.22, 15.22], [1.97, 7.03, 15.22], [-4.03, 2.81, 16.62], [2.09, 5.62, 16.62], [3.95, 5.62, 16.62], [1.97, 7.03, 18.03], [-2.06, 4.22, 18.03], [0.01, 5.62, 19.43], [-1.95, 2.81, 19.43], [-0.08, 2.81, 19.43], [-2.06, 4.25, 20.89], [-2.08, 1.47, 20.83], [-4.05, 2.83, 22.25], [2.11, 5.56, 22.25], [3.96, 5.65, 22.23], [-2.06, 1.44, 23.67], [-2.08, 4.34, 23.8], [0.02, 5.72, 25.13], [-1.9, 2.72, 24.93], [-0.08, 2.92, 24.94], [-2.06, 1.83, 26.52], [-7.07, 5.16, 46.74], [2.33, 3.91, 46.44], [-6.1, 7.18, 45.63], [-5.19, 8.65, 45.16], [-7.13, 5.76, 45.22], [-4.06, 9.96, 44.61], [-0.14, 1.24, 44.34], [-4.07, 7.51, 44.32], [1.91, 3.25, 43.71], [-6.1, 5.47, 43.81], [-2.1, 8.59, 43.25], [-5.13, 4.37, 42.81], [-3.14, 7.21, 42.8], [-4.15, 5.8, 42.35], [-4.15, 8.32, 41.83], [-0.07, 0.47, 41.84], [-6.15, 4.68, 41.36], [1.9, 4.1, 41.32], [-6.15, 7.2, 40.84], [-5.14, 8.61, 40.36], [-7.16, 5.8, 40.36], [-4.13, 10.01, 39.89], [-0.09, 1.28, 39.38], [-4.14, 7.49, 39.38], [1.92, 3.28, 38.91], [-6.15, 5.5, 38.91], [-2.11, 8.61, 38.41], [-5.14, 4.39, 37.93], [-3.12, 7.2, 37.93], [-4.13, 5.79, 37.46], [-4.13, 8.31, 36.95], [-0.1, 0.46, 36.95], [-6.15, 4.68, 36.48], [1.93, 4.1, 36.48], [-6.15, 7.2, 35.98], [-5.14, 8.61, 35.5], [-7.16, 5.8, 35.5], [-4.13, 10.01, 35.03], [-0.09, 1.28, 34.52], [-4.14, 7.49, 34.52], [1.92, 3.28, 34.05], [-6.15, 5.5, 34.05], [-2.11, 8.61, 33.55], [-5.14, 4.39, 33.07], [-3.12, 7.2, 33.07], [-4.13, 5.8, 32.59], [-4.11, 8.34, 32.15], [-0.11, 0.44, 32.14], [-6.15, 4.71, 31.61], [1.94, 4.06, 31.62], [-6.15, 7.19, 31.17], [-5.06, 8.54, 30.68], [-7.24, 5.85, 30.66], [-4.14, 10.01, 30.17], [-0.25, 1.34, 29.77], [-4.0, 7.42, 29.76], [1.99, 3.11, 29.23], [-6.22, 5.63, 29.2], [-1.92, 8.59, 28.77], [-1.2, 1.57, 28.11], [1.07, 4.2, 28.33], [-0.15, 3.07, 27.77], [-4.12, 8.52, 27.56], [-0.12, 0.34, 27.59], [-3.04, 2.35, 46.74], [-1.71, 6.73, 46.44], [-2.06, 4.36, 45.63], [-1.15, 5.84, 45.16], [-3.1, 2.95, 45.22], [-0.02, 7.14, 44.61], [-4.18, 4.05, 44.34], [-0.03, 4.7, 44.32], [-2.13, 6.06, 43.71], [-2.06, 2.66, 43.81], [1.94, 5.78, 43.25], [-1.09, 1.56, 42.81], [0.9, 4.4, 42.8], [-0.11, 2.99, 42.35], [-0.11, 5.51, 41.83], [-4.11, 3.28, 41.84], [-2.11, 1.86, 41.36], [-2.14, 6.91, 41.32], [-2.11, 4.39, 40.84], [-1.1, 5.8, 40.36], [-3.12, 2.98, 40.36], [-0.09, 7.2, 39.89], [-4.13, 4.1, 39.38], [-0.1, 4.68, 39.38], [-2.12, 6.09, 38.91], [-2.11, 2.69, 38.91], [1.92, 5.8, 38.41], [-1.1, 1.58, 37.93], [0.92, 4.39, 37.93], [-0.09, 2.98, 37.46], [-0.09, 5.5, 36.95], [-4.14, 3.27, 36.95], [-2.12, 1.87, 36.48], [-2.11, 6.91, 36.48], [-2.11, 4.39, 35.98], [-1.1, 5.8, 35.5], [-3.12, 2.98, 35.5], [-0.09, 7.2, 35.03], [-4.13, 4.1, 34.52], [-0.1, 4.68, 34.52], [-2.12, 6.09, 34.05], [-2.11, 2.69, 34.05], [1.92, 5.8, 33.55], [-1.1, 1.58, 33.07], [0.92, 4.39, 33.07], [-0.09, 2.98, 32.6], [-0.09, 5.48, 32.06], [-4.14, 3.3, 32.06], [-2.11, 1.89, 31.62], [-2.11, 6.89, 31.62], [-2.11, 4.39, 31.06], [-1.11, 5.8, 30.59], [-3.12, 2.98, 30.62], [-0.09, 7.21, 30.17], [-4.1, 4.15, 29.63], [-0.1, 4.64, 29.62], [-2.01, 6.11, 29.06], [-2.2, 2.7, 29.11], [1.67, 5.82, 28.6], [-5.26, 4.52, 28.34], [-3.05, 7.32, 28.1], [-4.09, 5.73, 27.76], [1.69, 4.26, 26.66], [-5.81, 4.28, 26.69]], "largest_force_eV_per_A": 0.093}, "notes_on_the_results": {"warnings": ["BaTiO₃'s bare levels, and so the dipole, are those of its partly filled plane, and may be far from a real surface's. So may the line-up, where the crystals hardly bond.", "The joined cell has rearranged, moving an atom of F in AlF₃ by 2.2 Å, and another search could end elsewhere."]}, "run_times": ["structure search with the learned potential PET-MAD and D3 (233 atoms): 1,067 s on 16 vCPUs (AMD EPYC).", "r²SCAN+rVV10 potentials and edges of a bulk crystal in our DFT code, 2 runs (5 to 8 atoms): 7 to 9 s each on 16 vCPUs (AMD EPYC, Intel Xeon).", "HSE06 band edges of a bulk crystal in our DFT code, 2 runs (5 to 8 atoms): 10 to 14 s each on 16 vCPUs (Intel Xeon).", "r²SCAN+rVV10 relaxation of a slab in our DFT code, 3 runs (105 to 233 atoms): 94 to 787 s each on 16 vCPUs (AMD EPYC).", "r²SCAN+rVV10 single point of a slab in our DFT code, 3 runs (105 to 233 atoms): 39 to 257 s each on 16 vCPUs (AMD EPYC)."]}